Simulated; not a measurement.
{"formula": "Fr2TlAlH6", "space_group": "Fm-3m", "property": "relaxed structure and formation energy", "method": {"name": "r²SCAN", "program": "dft", "known_error": "On compounds other than oxides and halides in our tests, it missed measured formation enthalpies by 0.06 eV per atom and volumes by 1.6% on average."}, "notes": ["A learned potential took the relaxation's first steps, and DFT finished it. No distortion of lower symmetry was looked for, except any that an order of spins or orbitals brings, so the crystal may be unstable against one.", "The values with spin–orbit coupling rest on a further run, with no atom moved. All the others leave it out.", "The hull is built from a list of measured and predicted phases of these elements, in the same method. Most of those were relaxed by a learned potential and then loosely by DFT, which in a few left the potential's cell as it was.", "The formation energy leaves out zero-point energy, which matters with so much hydrogen.", "Our list of phases has no other structure of this formula, so none was compared.", "Nearly all the compounds of Fr from which the hull is built are copies of like elements' compounds, so a missing competing phase is likelier than usual.", "Francium has no stable isotope, so this crystal is radioactive.", "The gap in r²SCAN is typically 20 to 30% too narrow, by our tests.", "With spin–orbit coupling a gap in r²SCAN is usually too narrow, so it needn't be nearer the real one than the gap without."], "values": {"formation_energy_eV_per_atom": -0.163, "energy_above_hull_meV_per_atom": 70, "band_gap_eV": 1.46, "gap_is_direct": false, "least_direct_gap_eV": 2.4, "density_g_per_cm3": 6.33, "volume_Å3_per_atom": 17.94, "magnetic_order": "none", "formation_energy_with_spin_orbit_eV_per_atom": -0.153, "band_gap_with_spin_orbit_eV": 1.34, "least_direct_gap_with_spin_orbit_eV": 1.77, "dimensions_of_bonding": 3, "is_polar": false, "nearest_neighbours_Å": {"Al–H": 1.79, "Tl–H": 2.69, "Fr–H": 3.2}, "neighbours": {"Fr": "12 H at 3.20 Å [distorted FrH₁₂ cuboctahedron]", "Tl": "6 H at 2.69 Å [TlH₆ octahedron]", "Al": "6 H at 1.79 Å [AlH₆ octahedron]", "H": "1 Al at 1.79 Å, 1 Tl at 2.69 Å and 4 Fr at 3.20 Å"}, "shortest_distances_of_other_pairs_Å": {"Fr–Tl": 3.88, "Fr–Al": 3.88}, "lowest_mixture_of_other_formulas": [{"formula": "Fr3Al2H9", "space_group": "P6_3/mmc", "share_of_atoms": 0.7, "formation_energy_eV_per_atom": -0.3, "structure_is_by_analogy": true}, {"formula": "H2", "share_of_atoms": 0.15}, {"formula": "Fr5Tl9", "space_group": "P-62m", "share_of_atoms": 0.14, "formation_energy_eV_per_atom": -0.16, "structure_is_by_analogy": true}, {"formula": "Tl", "share_of_atoms": 0.01}], "energy_above_that_mixture_meV_per_atom": 70}, "structure": {"cell": {"a": 8.953}, "sites": [["Fr", "8c", 0.25, 0.25, 0.25], ["Tl", "4a", 0, 0, 0], ["Al", "4b", 0.5, 0.5, 0.5], ["H", "24e", 0.3006, 0, 0]], "relaxed_in": "r²SCAN", "before_relaxation": {"source": "a guess, made by putting other elements into another crystal's structure, with its cell estimated from like compounds, by learned potentials and a fit to DFT's volumes", "space_group": "Fm-3m", "cell": {"a": 8.889}, "sites": [["Fr", "8c", 0.25, 0.25, 0.25], ["Tl", "4a", 0, 0, 0], ["Al", "4b", 0.5, 0.5, 0.5], ["H", "24e", 0.2967, 0, 0]]}}, "notes_on_the_results": {"notes": ["Through its 6 H, Tl shares corners with 6 Al. Through its 6 H, Al shares corners with 6 Tl. That count leaves out Fr.", "The formation energy is relative to bcc Fr (a calculated form, as the solid has never been made), hcp Tl, fcc Al and H₂ molecules.", "The relaxed crystal is itself among the listed phases, one built by analogy with a form of Cs₂TlAlH₆.", "No moments survive from a start with parallel spins.", "The band gap is indirect, from X to L. The least direct gap lies at a point near k = (1, 0.13, 0). Here k is in the reciprocal axes of the conventional cell."]}, "run_times": {"relaxation_and_ground_state": ["The learned potential PET-MAD, first guess at the structure, which DFT may not use (10 atoms): 14 s on 4 vCPUs (Intel Xeon).", "r²SCAN single point, 3 runs (10 atoms): from 5 s (4×4×4 k-mesh) to 16 s (4×4×4 k-mesh, spin-polarised) on 4 vCPUs (Intel Xeon), summing to 28 s.", "r²SCAN relaxation (10 atoms, 4×4×4 k-mesh, 5 steps): 18 s on 4 vCPUs (Intel Xeon).", "r²SCAN single point with band energies, 3 runs (10 atoms, 4×4×4 k-mesh): from 8 s (bands at 32 k-points) to 9 s (bands at 28 k-points) on 4 vCPUs (Intel Xeon), summing to 26 s.", "r²SCAN+SOC single point with band energies (10 atoms, 4×4×4 k-mesh, bands at 10 k-points): 37 s on 4 vCPUs (Intel Xeon).", "r²SCAN+SOC single point with band energies (10 atoms, 4×4×4 k-mesh, with a search for the band edges over many further k-points): 31 s on 16 vCPUs (Intel Xeon).", "Together these used 16 vCPU-minutes."]}}